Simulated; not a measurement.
{"property": "nucleation of a metal on a surface: a small cluster, flat against heaped", "metal": "Ni", "atoms": 6, "substrate": "bare MgO(100)", "series": ["Ni clusters on bare MgO(100), by the number of atoms", "Clusters of 6 atoms on bare MgO(100), by the metal", "Clusters of 6 Ni atoms, by the substrate"], "slab": "The slab was cut from the bulk crystal, with 3 planes, of which the lowest is held. Its back is bare and relaxed. Its cell has 96 atoms.", "method": "Plane-wave PAW DFT, with a dipole correction, a 2×2 k-mesh shifted off Γ and 0.03 eV of Gaussian smearing, from which the energies are extrapolated to none. r²SCAN+rVV10 (cutoff 570 eV) chose the structures. PBEsol (510 eV) and rev-vdW-DF2 (510 eV) relaxed those again wherever they give a value, with no wider search. All are on r²SCAN+rVV10's lattice. HSE06+D3(BJ) (510 eV) gives single points on r²SCAN+rVV10's structures. In the DFT code each final energy had a search for lower electronic states with collinear spins, which doesn't try every magnetic order. There is no spin–orbit, zero-point or thermal term, and no vibrations were calculated. The free atom is in each method's lowest state, which needn't be the real atom's.", "search": "The learned potentials PET-MAD-S v1.6.0 and PET-OMat-S v1.0.0 (with D3) and a third one relaxed 490 random, grown and altered starts, and any that split or came within 4.3 Å of its periodic image was dropped. r²SCAN+rVV10 at 450 eV on a 1×1 k-mesh shifted off Γ began to relax 21 of their low structures, and went on with 6, of which 2 had the full settings. A potential also chose some of the relaxations' steps, but every structure here ends on DFT's own forces (at most 0.06 eV/Å, or 0.08 in the other relaxed methods).", "definitions": "A cluster is heaped if an atom sits on top of others, or stands over 1.2 Å above one and clearly further from the slab, so an upright one counts. Any other is called flat, and can be tilted, puckered or even three-dimensional. Either may be a saddle. One under which a bond of the slab has parted counts apart, as reacted. Reactions, alloying and defects weren't searched for. But for their difference, the energies are of the lower of flat and heaped, and a positive binding is a gain.", "known_errors": "This method missed our own marks against measurements. In r²SCAN+rVV10, dimers' binding on metals had a median error of 47% (0.09 eV; always guessing the measured median gives 34%), too strong in 6 of 14, with the right sign in 10 of 11 changes over 0.1 eV. Lone atoms' binding, nearly all on metals, had a median error of 26% (0.53 eV; always guessing the measured median gives 15%), too strong in 21 of 26, with the right sign in 48 of 62 changes over 0.1 eV. Whether the flat cluster of six is the lower gave the observed wetting in 50 of 59 pairs, and wrongly said 'wets' in 9 and 'does not wet' in 0, while guessing that metals alone are wetted gets 50. No nitride, silica or passivated face was among these. A search of twice the effort from another seed, on 25 random pairs of this sort, ended over 0.1 eV lower for 8 of 129 structures and as much higher for 1 (by at most 1.2 eV, or 11% of that one's binding against free atoms). It found 6 forms that the first hadn't, and missed 3. With a denser mesh (and a metal one layer thicker) or a wider sheet, the binding per atom of 12 clusters of four against free atoms moved by at most 0.09 eV (2%). Heaped less flat moved by at most 0.11 eV (10% of its mean size), but for one case whose new search missed the lowest heap, by 2.0 eV.", "doubts": ["Some of these results are doubtful; see the notes after them."], "note": "Its flat form's atoms differ in height by 1.1 Å, so that form isn't a level layer.", "energies_eV": {"heaped less flat, for the whole cluster (positive if flat is lower)": {"r²SCAN+rVV10": -1.06, "PBEsol": -1.76, "rev-vdW-DF2": -1.47, "HSE06+D3(BJ)": -0.3}, "binding per atom, against lone adatoms": {"r²SCAN+rVV10": 1.52, "PBEsol": 1.51, "rev-vdW-DF2": 1.35, "HSE06+D3(BJ)": 1.12}, "binding of the last atom, against a lone adatom": {"r²SCAN+rVV10": 1.96, "PBEsol": 1.76, "rev-vdW-DF2": 1.61}, "energy per atom over the bulk metal": {"r²SCAN+rVV10": 1.79, "PBEsol": 1.85, "rev-vdW-DF2": 1.72}, "binding per atom, against free atoms": {"r²SCAN+rVV10": 3.06, "PBEsol": 3.61, "rev-vdW-DF2": 3.16, "HSE06+D3(BJ)": 2.44}, "binding against two clusters, of 4 and 2 atoms": {"r²SCAN+rVV10": 2.6, "PBEsol": 3.12, "rev-vdW-DF2": 2.76, "HSE06+D3(BJ)": 1.81}, "binding against two clusters, of 3 and 3 atoms": {"r²SCAN+rVV10": 2.82, "PBEsol": 2.91, "rev-vdW-DF2": 2.47}}, "agreement_on_the_sign": {"heaped less flat, for the whole cluster (positive if flat is lower)": "all 4 methods agree", "binding per atom, against lone adatoms": "all 4 methods agree"}, "structures_in_r²SCAN+rVV10": {"surface_cell_ang": [[11.87, 0.0], [0.0, 11.87]], "flat": {"shape": "three-dimensional", "raised_atoms": 0, "distances_between_neighbours_ang": [2.22, 2.22, 2.29, 2.29, 2.3, 2.3, 2.35, 2.35, 3.07], "each_atom's_nearest_in_the_slab_ang": ["O 1.99", "Mg 2.92", "O 2.03", "Mg 2.92", "O 2.03", "O 1.94"], "heights_over_the_clean_slab's_highest_atom_but_H_ang": [1.92, 3.0, 1.96, 3.0, 1.96, 1.88], "largest_move_of_a_slab_atom_but_H_ang": 0.15, "bader_charge_e": -0.46, "atoms'_Hirshfeld_moments_muB": [0.9, 1.1, 1.0, 1.1, 1.0, 1.0], "moment_of_the_cell_muB": 6.0, "highest_filled_and_lowest_empty_level_on_the_mesh_from_the_vacuum_eV": [-3.92, -3.07], "binding_within_the_cluster_lifted_off_and_frozen_eV": 12.51, "binding_of_that_frozen_cluster_to_the_slab_eV": 4.77, "distance_to_its_periodic_image_ang": 8.0, "atoms_from_its_middle_ang": ["Ni -0.74 0.75 -0.37", "Ni 0.40 2.30 0.71", "Ni 1.55 0.62 -0.33", "Ni -2.30 -0.40 0.71", "Ni -0.62 -1.55 -0.32", "Ni 1.72 -1.72 -0.41"], "nearest_slab_atoms_ang": ["O 2.08 -2.08 -2.28", "O -0.96 0.96 -2.34", "O 2.07 0.94 -2.26", "O -0.94 -2.07 -2.26", "Mg 0.53 -0.53 -2.40", "Mg 0.54 2.51 -2.20", "Mg -2.51 -0.54 -2.20", "Mg 3.58 -0.54 -2.31", "Mg 0.54 -3.58 -2.31", "Mg -2.45 2.45 -2.28", "Mg 3.55 -3.55 -2.33", "Mg 3.53 2.45 -2.30", "Mg -2.46 -3.54 -2.30"]}, "heaped": {"shape": "three-dimensional", "raised_atoms": 2, "distances_between_neighbours_ang": [2.27, 2.27, 2.29, 2.29, 2.3, 2.31, 2.35, 2.35, 2.35, 2.35, 2.38, 3.24, 3.25], "each_atom's_nearest_in_the_slab_ang": ["O 1.96", "O 1.96", "Mg 3.34", "O 1.98", "O 1.98", "Mg 3.70"], "heights_over_the_clean_slab's_highest_atom_but_H_ang": [1.87, 1.87, 3.37, 1.9, 1.9, 3.58], "largest_move_of_a_slab_atom_but_H_ang": 0.15, "bader_charge_e": -0.45, "atoms'_Hirshfeld_moments_muB": [0.7, 0.7, 1.0, 0.7, 0.7, 0.5], "moment_of_the_cell_muB": 4.0, "highest_filled_and_lowest_empty_level_on_the_mesh_from_the_vacuum_eV": [-3.74, -3.22], "binding_within_the_cluster_lifted_off_and_frozen_eV": 13.91, "binding_of_that_frozen_cluster_to_the_slab_eV": 4.43, "distance_to_its_periodic_image_ang": 8.5, "atoms_from_its_middle_ang": ["Ni 1.16 -0.74 -0.54", "Ni -1.16 -0.74 -0.54", "Ni 0.00 -1.99 0.95", "Ni -1.15 1.55 -0.52", "Ni 1.15 1.55 -0.52", "Ni 0.00 0.38 1.17"], "nearest_slab_atoms_ang": ["O 1.54 -1.03 -2.44", "O -1.53 -1.03 -2.44", "O 1.53 2.01 -2.40", "O -1.53 2.01 -2.41", "Mg 0.00 0.47 -2.53", "Mg 0.00 -2.58 -2.34", "Mg -3.04 0.47 -2.40", "Mg 3.05 0.47 -2.40", "Mg 0.00 3.51 -2.42", "Mg 3.00 -2.53 -2.42", "Mg -3.00 -2.53 -2.42", "Mg -3.01 3.48 -2.44", "Mg 3.01 3.48 -2.44"]}}, "states_in_HSE06+D3(BJ)": {"flat": {"moment_of_the_cell_muB": 6.0, "highest_filled_and_lowest_empty_level_on_the_mesh_from_the_vacuum_eV": [-4.33, -2.34]}, "heaped": {"moment_of_the_cell_muB": 4.0, "highest_filled_and_lowest_empty_level_on_the_mesh_from_the_vacuum_eV": [-3.87, -2.51]}, "clean slab": {"band_edges_from_the_vacuum_on_a_2x2_mesh_through_Gamma_eV": [-6.11, -1.22]}, "D3's_part_of_heaped_less_flat_which_can_jump_with_coordination_eV": 0.13}, "lone_adatom": {"binding_against_the_free_atom_eV": {"r²SCAN+rVV10": 1.53, "PBEsol": 2.09, "rev-vdW-DF2": 1.8, "HSE06+D3(BJ)": 1.32}, "in_r²SCAN+rVV10": {"each_atom's_nearest_in_the_slab_ang": ["O 1.78"], "heights_over_the_clean_slab's_highest_atom_but_H_ang": [1.8], "largest_move_of_a_slab_atom_but_H_ang": 0.08, "bader_charge_e": -0.19, "atoms'_Hirshfeld_moments_muB": [0.0], "moment_of_the_cell_muB": 0.0, "highest_filled_and_lowest_empty_level_on_the_mesh_from_the_vacuum_eV": [-3.87, -2.31]}}, "free_atom's_unpaired_electrons": {"r²SCAN+rVV10": 2.0, "PBEsol": 2.0, "rev-vdW-DF2": 2.0, "HSE06+D3(BJ)": 2.0}, "bulk_metal_cohesive_energy_eV": {"r²SCAN+rVV10": 4.85, "PBEsol": 5.46, "rev-vdW-DF2": 4.88}, "clean_slab_in_r²SCAN+rVV10": {"band_edges_from_the_vacuum_on_a_2x2_mesh_through_Gamma_eV": [-5.46, -1.36]}, "other_runs": "Those of the lone adatom, the clean slab and the other references are in this pair's record of two atoms, and each smaller cluster's in its own.", "notes_on_the_results": {"doubts": ["The program questioned the state or energy of the lone adatom in HSE06+D3(BJ) (dispersion_reference_change) and the free atom in rev-vdW-DF2 (unconfirmed_state)."]}, "run_times": ["relaxations with a learned potential, and not DFT, 5 runs (102 atoms): 1 to 22 s each on one shared H100.", "search for a cluster's structures on the learned potential PET-MAD-S v1.6.0 (102 atoms): 562 s on 8 vCPUs (AMD EPYC).", "search for a cluster's structures on the learned potential PET-OMat-S v1.0.0 (102 atoms): 383 s on 8 vCPUs (AMD EPYC).", "r²SCAN+rVV10 points of a first look at a cluster, in the DFT code, 7 runs (102 atoms): 96 to 158 s each on 8 vCPUs (AMD EPYC).", "r²SCAN+rVV10 points of a first look at a cluster (first steps chosen on PET-MAD-S v1.6.0, corrected to them), in the DFT code, 4 runs (102 atoms): 120 to 161 s each on 8 vCPUs (AMD EPYC).", "r²SCAN+rVV10 points of a first look at a cluster (first steps chosen on PET-OMat-S v1.0.0, corrected to them), in the DFT code, 10 runs (102 atoms): 128 to 253 s each on 8 vCPUs (AMD EPYC).", "r²SCAN+rVV10 points that relax a cluster (first steps chosen on PET-OMat-S v1.0.0, corrected to them), in the DFT code, 4 runs (102 atoms): 107 to 529 s each on 8 vCPUs (AMD EPYC).", "r²SCAN+rVV10 points that relax a cluster (first steps chosen on PET-MAD-S v1.6.0, corrected to them), in the DFT code (102 atoms): 225 s on 8 vCPUs (AMD EPYC).", "r²SCAN+rVV10 points that relax a cluster, in the DFT code (102 atoms): 97 s on 8 vCPUs (AMD EPYC).", "r²SCAN+rVV10 points that relax a cluster, with the search for lower states (first steps chosen on PET-OMat-S v1.0.0, corrected to them), in the DFT code (102 atoms): 884 s on 16 vCPUs (AMD EPYC).", "r²SCAN+rVV10 points that relax a cluster, with the search for lower states (first steps chosen on PET-MAD-S v1.6.0, corrected to them), in the DFT code (102 atoms): 1,184 s on 16 vCPUs (AMD EPYC).", "PBEsol points that relax a cluster, with the search for lower states (first steps chosen on PET-OMat-S v1.0.0, corrected to them), in the DFT code (102 atoms): 425 s on 16 vCPUs (AMD EPYC).", "rev-vdW-DF2 points that relax a cluster, with the search for lower states (first steps chosen on PET-OMat-S v1.0.0, corrected to them), in the DFT code (102 atoms): 385 s on 16 vCPUs (AMD EPYC).", "HSE06+D3(BJ) single point of a cluster on its slab, with the search for lower states, in the DFT code, 2 runs (102 atoms): 298 to 304 s each on one H200.", "r²SCAN+rVV10 single points of a cluster lifted off its slab, with the search for lower states, in the DFT code, 2 runs (6 atoms): 292 to 409 s each on 8 vCPUs (AMD EPYC).", "PBEsol points that relax a cluster, with the search for lower states (first steps chosen on PET-MAD-S v1.6.0, corrected to them), in the DFT code (102 atoms): 405 s on 16 vCPUs (AMD EPYC).", "rev-vdW-DF2 points that relax a cluster, with the search for lower states (first steps chosen on PET-MAD-S v1.6.0, corrected to them), in the DFT code (102 atoms): 609 s on 16 vCPUs (AMD EPYC)."]}